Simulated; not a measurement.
{"formula": "Y2SiO4S", "space_group": "Pbcm", "property": "Bader charges", "method": {"name": "r²SCAN, with Bader's analysis of the density", "program": "our DFT code", "known_error": "In our tests on over 100 crystals, our DFT code's and VASP's mean charges of an element differed by 0.01 e in the median, and by about 0.3 e at most, in perchlorates, where our DFT code's match a calculation with all the electrons."}, "notes": ["A Bader charge is not an oxidation state: in a salt it's usually smaller, and in an alloy it also counts how the atoms share the space.", "Our own script averages the atoms' charges, and gives any maximum of the density on a bond between two like atoms of a non-metal or metalloid to those atoms.", "The remaining notes are on the crystal's structure and ground state.", "The gap in r²SCAN is typically 20 to 30% too narrow, by our tests."], "values": {"mean_charges_e": {"Y": 2.23, "Si": 3.3, "O": -1.61, "S": -1.35}, "mean_basin_volumes_Å3": {"Y": 12.8, "Si": 2.7, "O": 13.8, "S": 28.3}}, "structure": {"cell": {"a": 6.061, "b": 6.916, "c": 10.669}, "sites": [["Y", "4c", 0.1141, 0.25, 0], ["Y", "4d", 0.348, 0.529, 0.25], ["Si", "4c", 0.6192, 0.25, 0], ["O", "8e", 0.2184, 0.5679, 0.0289], ["O", "8e", 0.4575, 0.2383, 0.6218], ["S", "4d", 0.0353, 0.8278, 0.25]], "relaxed_in": "r²SCAN", "starting_structure": "a guess, made by putting other elements into another crystal's structure, and relaxing or resizing it with learned potentials"}, "ground_state": {"method": "r²SCAN", "program": "our DFT code", "energy_above_hull_meV_per_atom": 0, "magnetic_order": "none"}, "run_times": {"this_property": ["Our DFT code, r²SCAN single point with Bader charges (32 atoms, 90 k-points): 12 s on 16 vCPUs (AMD EPYC)."]}}